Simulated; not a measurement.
{"material": "C2 Ni₅Ge₃(100) on F-43m GaN(100)", "family": "metals on semiconductors and insulators", "design": {"substrate": "GaN F-43m", "film": "Ni5Ge3", "fit": 1}, "method": "One abrupt interface between two stoichiometric slabs in vacuum, at 0 K, with the film strained to the substrate. Each crystal was relaxed beforehand in r²SCAN+rVV10 in VASP. The learned potential PET-MAD ranked its faces and endings, and with D3 chose the arrangement, and but for a ferromagnet set the film's thinning and inner displacements and each slab's far face, which DFT holds as they are. r²SCAN+rVV10 in our DFT code (PAW, 480 eV, dipole correction) relaxed up to 6 Å on each side of the interface, and the same atoms of each slab alone, for up to three pairs of endings. The values are those of the pair with the highest work of separation less what its two cuts cost in the potential. Band edges are those of the unstrained bulk crystals in HSE06, plus any spin–orbit shift from r²SCAN in VASP, lined up by the atoms' potentials in each slab's middle, and followed to the interface along any field there.", "check_against_measurements": {"summary": "The barriers were compared with published measurements on 249 pairs, whatever face was measured and with a pair's two barriers related by its measured gap, and were 0.45 eV off for electrons and 0.53 for holes (root mean square), with the largest misses on wide gaps. Their differences between two substrates under one metal beat predicting none, though for electrons only narrowly without the gaps of over 5 eV, but those between two metals on one substrate didn't: they were 0.44 eV off against 0.38, though 70% of those measured at 0.2 eV or more had the right sign. The works were compared with those of 62 pairs, mostly from liquid drops on ceramics or glass and then raised by 28% (the median by which the solid metals' calculated surface energies exceed their liquids' measured surface tensions), and were 0.76 J/m² too high on average, most of all on nitrides, SiC and diamond, and their differences were worse than predicting none (1.04 against 0.54 J/m²). The dipole is unchecked. Where two metals' barriers were calculated to differ by 0.65 eV or more, the measured difference was typically a third of that, so a ranking of metals is the calculation's, and may not hold in real contacts. The 25 electron barriers that were calculated at 0.6 eV or less, with 1.5 eV or more for holes, were 0.5 eV too low on average. About a fifth of the library was added after this comparison: most of its magnets, ordered alloys and semimetals, every crystal of over 24 atoms, and those with Pr, Nd or a noble gas. Eleven electron barriers with those metals, seven of them Cr's, were then 0.77 eV off, or 0.43 without Cr on BN, which was 2.2 eV too low. Three more were stopped unfinished.", "properties": {"electron barrier": {"bar": "missed, with an error in a change of substrate of 0.63 eV, against a bar of 0.40 and 1.31 for predicting no change", "least_change_taken_as_resolved": "0.65 eV"}, "hole barrier": {"bar": "missed, with an error in a change of substrate of 0.80 eV, against a bar of 0.40 and 1.71 for predicting no change", "least_change_taken_as_resolved": "0.8 eV"}}, "failed": {"a barrier's change between two metals on one substrate": "an error of 0.44 eV, against a bar of 0.40 and 0.38 for predicting no change", "work of separation": "an error in a change of 1.04 J/m², against a bar of 0.45 and 0.54 for predicting no change"}}, "known_limit": "Against measurements of liquid metals on crystals with a gap, this method's works of separation did worse than predicting no change. They are those of ideal, clean faces, and can be many times the measured ones, above all on diamond, SiC and nitrides. Where a line on other endings gives only their values, their warnings weren't printed. Such an ending may have a field, charge in its bands, next to no gap or rearranged atoms, as about half of those in a test of junctions did. Our DFT code often warns that a k-mesh, which is shifted off Γ, lacks the crystal's symmetry. For 107 bulk crystals with that warning, the HSE06 gaps were within 0.1 eV of VASP's. Its effect on the slabs is untested.", "warnings": ["Nothing tests whether the two crystals would react, or whether this interface could be grown. Other faces, endings or oxygen contents can give very different values."], "caution": "Some of these results are doubtful; see the notes after them.", "substrate": {"formula": "GaN", "space_group": "F-43m", "lattice_lengths_A": [4.497, 4.497, 4.497], "face": "(100)", "cells_in_the_ending": 2, "outer_planes_before_relaxing": "N, Ga₂ at 1.1 Å, N₂ at 2.2 Å", "hse06_gap_eV": 3.0, "spin_orbit_coupling_included": true, "bare_ionisation_energy_eV": 9.23, "bare_electron_affinity_eV": 6.23}, "film": {"formula": "Ni5Ge3", "space_group": "C2", "lattice_lengths_A": [10.693, 6.659, 6.286], "face": "(100)", "cells_in_the_ending": 1, "outer_planes_before_relaxing": "Ni₂, Ni₂Ge₂ at 0.8 Å, Ni₂ at 1.6 Å, Ni₂Ge₂ at 2.4 Å", "bare_work_function_eV": 4.83}, "fit": "1 cell of Ni₅Ge₃(100) on 4 of GaN(100), with [001] along [01-1], in 40.4 Å² and 120 atoms; the film is strained by +1.2% and −4.5% in the plane and +1.7% along its normal", "values": {"electron_barrier_eV": 1.0, "hole_barrier_eV": 2.0, "work_of_separation_J_per_m2": 3.85, "shortest_distance_across_A": 1.9, "interface_dipole_eV": -2.4}, "standard_errors": {"work_of_separation_J_per_m2": 0.23, "electron_barrier_eV": 0.23, "hole_barrier_eV": 0.23, "interface_dipole_eV": 1.67, "shortest_distance_across_A": 0.01}, "definitions": {"electron_barrier_eV": "The substrate's conduction edge less the Fermi level.", "hole_barrier_eV": "The Fermi level less the substrate's valence edge.", "work_of_separation_J_per_m2": "The energy to part the interface into two relaxed slabs, with the film still strained.", "shortest_distance_across_A": "The shortest distance between an atom of the substrate and one of the film.", "interface_dipole_eV": "How far joining raises the film's levels against the substrate's, from where a common vacuum level puts them.", "standard_errors": "Rough allowances for tied endings, a field in a slab or charge in r²SCAN's bands. They aren't statistical, and leave out the method's own error."}, "search": ["the learned potential PET-MAD, with D3's dispersion, relaxed 96 placings of 6 pairs of endings, and has a work of separation of 3.80 J/m² for this one", "GaN(100) is made neutral by a partly filled outer plane, and ends, before relaxing and in 2 cells of its face, in N, Ga₂ at 1.1 Å, N₂ at 2.2 Å", "Ni₅Ge₃ ends, before relaxing and in one cell of its face, in Ni₂, Ni₂Ge₂ at 0.8 Å, Ni₂ at 1.6 Å, Ni₂Ge₂ at 2.4 Å"], "other_endings": ["in the same DFT with GaN ending in Ga, N₂ at 1.1 Å, Ga₂ at 2.2 Å, which ranks 0.08 J/m² behind: electron barrier 1.46 eV, hole barrier 1.55 eV, dipole +0.93 eV and work of separation 3.39 J/m²", "in the same DFT with GaN ending in Ga, N₂ at 1.1 Å, Ga₂ at 2.2 Å and Ni₅Ge₃ ending in Ge, Ni₂ at 0.7 Å, Ni₂Ge₂ at 1.5 Å, Ni₂ at 2.3 Å, which ranks 0.28 J/m² behind: electron barrier 1.05 eV, hole barrier 1.95 eV, dipole +1.39 eV and work of separation 3.15 J/m²", "another pair of endings ties with the first, in this ranking or in the potential's alone, so its values could have come first"], "bonding": "shortest distance across 1.90 Å (Ni–N, the film's atom first); contacts within 1.17 times their covalent radii and 0.7 Å of both atoms' shortest: Ni–N 14.8 per nm² at 1.90–2.17 Å, Ni–Ga 14.8 per nm² at 2.39–2.60 Å, Ge–Ga 4.9 per nm² at 2.82–2.83 Å", "structure": {"cell_A": [[0.0, 6.359, 0.0], [-6.359, 0.0, 0.0], [0.0, 0.0, 48.0]], "symbols": "N Ga Ga N N Ga Ga N N Ga Ga N N Ga Ga N N Ga Ga N N Ga Ga N N Ga Ga N N Ga Ga N N Ga Ga N N Ga Ga N N Ga Ga N N Ga Ga N N Ga Ga N N Ga Ga N N Ga Ga N N Ga Ga N N Ga Ga N N Ga Ga N Ge Ge Ni Ni Ge Ge Ni Ni Ni Ni Ni Ni Ge Ge Ni Ni Ge Ge Ni Ni Ge Ge Ni Ni Ni Ni Ni Ni Ge Ge Ni Ni Ge Ge Ni Ni Ge Ge Ni Ni Ni Ni Ni Ni Ge Ge Ni Ni", "substrate_atoms": 72, "positions_from_the_learned_potential_A": [[-0.06, 1.59, 7.1], [-3.17, 3.44, 8.31], [-6.35, 2.92, 8.31], [-4.77, 3.18, 9.42], [-1.59, 3.18, 9.42], [-4.75, 1.59, 10.55], [-4.79, 4.77, 10.55], [-0.0, 1.59, 11.66], [-6.36, 4.77, 11.67], [-3.18, 3.18, 12.79], [-0.0, 3.18, 12.79], [-4.77, 3.18, 13.91], [-1.59, 3.18, 13.91], [-1.59, 4.77, 15.04], [-1.59, 1.59, 15.04], [-0.0, 1.59, 16.16], [-0.0, 4.77, 16.16], [-3.18, 3.18, 17.29], [0.0, 3.18, 17.29], [-4.77, 3.18, 18.41], [-1.59, 3.18, 18.41], [-4.77, 1.59, 19.54], [-4.77, 4.77, 19.54], [0.0, 1.59, 20.66], [0.0, 4.77, 20.66], [-3.18, 3.18, 21.77], [-0.0, 3.18, 21.77], [-4.77, 3.19, 22.9], [-1.6, 3.17, 22.89], [-1.59, 4.77, 23.98], [-1.59, 1.59, 24.02], [-6.33, 1.6, 25.13], [-0.04, 4.78, 25.13], [-0.12, 0.02, 26.27], [-6.24, 3.2, 26.26], [-1.43, 2.74, 27.37], [-3.24, 4.77, 7.1], [-6.35, 0.26, 8.31], [-3.17, 6.1, 8.31], [-1.59, 6.36, 9.42], [-4.77, 0.0, 9.42], [-1.57, 4.77, 10.55], [-1.61, 1.59, 10.55], [-3.18, 4.77, 11.66], [-3.18, 1.59, 11.67], [-0.0, 6.36, 12.79], [-3.18, 6.36, 12.79], [-1.59, 6.36, 13.91], [-4.77, 6.36, 13.91], [-4.77, 1.59, 15.04], [-4.77, 4.77, 15.04], [-3.18, 4.77, 16.16], [-3.18, 1.59, 16.16], [0.0, 0.0, 17.29], [-3.18, 0.0, 17.29], [-1.59, 0.0, 18.41], [-4.77, 0.0, 18.41], [-1.59, 4.77, 19.54], [-1.59, 1.59, 19.54], [-3.18, 4.77, 20.66], [-3.18, 1.59, 20.66], [-6.35, 6.36, 21.77], [-3.18, 0.0, 21.77], [-1.59, 0.01, 22.9], [-4.76, 6.35, 22.9], [-4.77, 1.59, 23.99], [-4.77, 4.77, 24.02], [-3.14, 4.76, 25.14], [-3.22, 1.58, 25.14], [-3.1, 3.17, 26.28], [-3.26, 6.34, 26.28], [-4.93, 5.92, 27.36], [-3.82, 5.4, 40.9], [-2.55, 2.21, 40.9], [-4.64, 1.18, 40.35], [-1.73, 4.36, 40.36], [-0.18, 6.19, 40.08], [-6.19, 3.01, 40.05], [-2.37, 0.28, 39.5], [-4.0, 3.47, 39.52], [-4.62, 5.73, 38.55], [-1.76, 2.56, 38.55], [-0.39, 4.59, 38.23], [-6.01, 1.38, 38.22], [-2.69, 4.68, 37.91], [-3.7, 1.5, 37.91], [-4.74, 3.58, 37.13], [-1.67, 0.41, 37.11], [-0.65, 2.52, 36.42], [-5.73, 5.7, 36.42], [-1.63, 4.66, 35.79], [-4.78, 1.48, 35.77], [-3.59, 3.55, 35.08], [-2.8, 0.38, 35.06], [-5.83, 3.74, 34.83], [-0.56, 0.52, 34.82], [-1.6, 2.72, 34.14], [-4.78, 5.92, 34.11], [-3.74, 1.76, 33.43], [-2.65, 4.91, 33.42], [-5.98, 1.89, 33.19], [-0.41, 5.07, 33.17], [-1.56, 0.76, 32.52], [-4.84, 3.94, 32.52], [-3.92, 6.12, 31.82], [-2.47, 2.94, 31.82], [-4.89, 1.85, 31.09], [-1.52, 5.03, 31.09], [-0.37, 0.67, 30.31], [-6.03, 3.85, 30.34], [-2.62, 1.03, 30.36], [-3.78, 4.21, 30.36], [-4.64, 0.12, 29.16], [-1.77, 3.3, 29.17], [-0.28, 5.33, 28.62], [-6.11, 2.18, 28.61], [-2.57, 5.41, 28.81], [-3.82, 2.22, 28.81], [-4.61, 4.14, 27.9], [-1.76, 0.95, 27.9]], "relaxed_positions_A": [[-0.06, 1.59, 7.1], [-3.17, 3.44, 8.31], [-6.35, 2.92, 8.31], [-4.77, 3.18, 9.42], [-1.59, 3.18, 9.42], [-4.75, 1.59, 10.55], [-4.79, 4.77, 10.55], [-0.0, 1.59, 11.66], [-6.36, 4.77, 11.67], [-3.18, 3.18, 12.79], [0.0, 3.18, 12.79], [-4.77, 3.18, 13.91], [-1.59, 3.18, 13.91], [-1.59, 4.77, 15.04], [-1.59, 1.59, 15.04], [0.0, 1.59, 16.16], [0.0, 4.77, 16.16], [-3.18, 3.18, 17.29], [0.0, 3.18, 17.29], [-4.77, 3.18, 18.41], [-1.59, 3.18, 18.41], [-4.77, 1.59, 19.54], [-4.77, 4.77, 19.54], [0.0, 1.59, 20.66], [0.0, 4.77, 20.66], [-3.18, 3.18, 21.78], [-0.0, 3.18, 21.78], [-4.77, 3.19, 22.9], [-1.6, 3.17, 22.89], [-1.59, 4.77, 23.99], [-1.59, 1.6, 24.04], [-6.32, 1.61, 25.13], [-0.04, 4.79, 25.13], [-0.13, 0.04, 26.29], [-6.23, 3.22, 26.29], [-1.41, 2.71, 27.38], [-3.24, 4.77, 7.1], [-6.35, 0.26, 8.31], [-3.17, 6.1, 8.31], [-1.59, 6.36, 9.42], [-4.77, 0.0, 9.42], [-1.57, 4.77, 10.55], [-1.61, 1.59, 10.55], [-3.18, 4.77, 11.66], [-3.18, 1.59, 11.67], [0.0, 6.36, 12.79], [-3.18, 6.36, 12.79], [-1.59, 6.36, 13.91], [-4.77, 6.36, 13.91], [-4.77, 1.59, 15.04], [-4.77, 4.77, 15.04], [-3.18, 4.77, 16.16], [-3.18, 1.59, 16.16], [0.0, 0.0, 17.29], [-3.18, 0.0, 17.29], [-1.59, 0.0, 18.41], [-4.77, 0.0, 18.41], [-1.59, 4.77, 19.54], [-1.59, 1.59, 19.54], [-3.18, 4.77, 20.66], [-3.18, 1.59, 20.66], [-6.36, 6.36, 21.78], [-3.18, 0.0, 21.78], [-1.59, 0.02, 22.9], [-4.76, 6.35, 22.89], [-4.77, 1.59, 23.99], [-4.78, 4.78, 24.04], [-3.15, 4.77, 25.14], [-3.21, 1.59, 25.14], [-3.1, 3.17, 26.3], [-3.26, 6.35, 26.29], [-4.95, 5.89, 27.37], [-3.82, 5.36, 40.96], [-2.54, 2.17, 40.96], [-4.64, 1.14, 40.41], [-1.72, 4.32, 40.42], [-0.18, 6.15, 40.14], [-6.19, 2.97, 40.11], [-2.36, 0.24, 39.56], [-3.99, 3.43, 39.58], [-4.62, 5.69, 38.61], [-1.75, 2.52, 38.61], [-0.39, 4.55, 38.29], [-6.01, 1.34, 38.28], [-2.69, 4.64, 37.97], [-3.7, 1.46, 37.97], [-4.74, 3.54, 37.19], [-1.66, 0.37, 37.17], [-0.65, 2.48, 36.48], [-5.73, 5.66, 36.48], [-1.63, 4.62, 35.84], [-4.77, 1.44, 35.83], [-3.59, 3.51, 35.14], [-2.8, 0.34, 35.12], [-5.83, 3.7, 34.89], [-0.56, 0.48, 34.88], [-1.6, 2.68, 34.2], [-4.78, 5.88, 34.17], [-3.74, 1.72, 33.49], [-2.65, 4.86, 33.48], [-5.97, 1.86, 33.26], [-0.41, 5.04, 33.24], [-1.55, 0.74, 32.55], [-4.84, 3.92, 32.55], [-3.88, 6.08, 31.86], [-2.49, 2.91, 31.86], [-4.89, 1.81, 31.16], [-1.5, 4.99, 31.16], [-0.37, 0.64, 30.36], [-6.02, 3.81, 30.37], [-2.61, 1.03, 30.38], [-3.77, 4.21, 30.38], [-4.63, 0.12, 29.17], [-1.75, 3.3, 29.17], [-0.26, 5.31, 28.64], [-6.13, 2.14, 28.64], [-2.56, 5.41, 28.86], [-3.83, 2.23, 28.86], [-4.61, 4.1, 27.91], [-1.76, 0.92, 27.91]], "largest_force_eV_per_A": 0.023}, "notes_on_the_results": {"warnings": ["The slab of GaN carries a field, by which its levels are put 0.15 eV higher at the interface than in its middle. The values are less sure for that.", "Alone, the slab of GaN has states deep in its gap, as a face that isn't fully reconstructed does. Its bare levels, the dipole and the work may therefore be far from a real surface's."]}, "run_times": ["structure search with the learned potential PET-MAD and D3 (120 atoms): 550 s on 16 vCPUs (AMD EPYC).", "r²SCAN+rVV10 potentials and edges of a bulk crystal in our DFT code (2 atoms): 6 s on 16 vCPUs (AMD EPYC).", "HSE06 band edges of a bulk crystal in our DFT code (2 atoms): 4 s on 16 vCPUs (AMD EPYC).", "r²SCAN+rVV10 relaxation of a slab in our DFT code, 7 runs (48 to 120 atoms): 59 to 854 s each on 16 vCPUs (AMD EPYC, Intel Xeon).", "r²SCAN+rVV10 single point of a slab in our DFT code, 7 runs (48 to 120 atoms): 57 to 381 s each on 16 vCPUs (AMD EPYC, Intel Xeon)."]}